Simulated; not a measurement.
{"series": "Adsorption of trimethylsilyl compounds, Me3SiX, on amorphous HfO₂ with 6.7 F per nm²", "what_changes": "the group X", "about": "These values are gathered from the members' own records, and the series may have further members that aren't given here. A pair of members is compared in the methods that have both. The methods disagree on it if two put it in opposite orders, each by more than any stated margin, and it's otherwise too close to tell if one is within that margin. Signs are counted likewise. A percentage is null where the mean size is within the margin. Agreement between methods doesn't show that they're right.", "quantities": [{"quantity": "adsorption energy, in eV", "methods_and_checks": ["Plane-wave PAW DFT, with one adsorbate in a periodic slab's cell. A learned potential proposed the poses, r²SCAN+rVV10 relaxed the best, and the other functionals took its lowest structure, which they relaxed again on metals and left as it was elsewhere, so another form may be lower in them. Each value is for the lowest structure found in which the adsorbate stays whole, counted from the clean slab and the free adsorbate, and is negative for binding. A member that reacted in every start, or in effect in its lowest structure, is missing. Reactions weren't searched for and no barrier was calculated, so a member with no remark on a lower product may be only metastable too. Members can also differ in their cell, as each one's coverage shows, and unlike surfaces in their slab's thickness and in how fully they're ended."], "members": [{"member": "SiHMe3", "note": "0.8 per nm²; H bonded to the surface's Hf at 2.18 Å, reaching below the outermost atoms; counted from a metastable form of the clean slab; its class is unchecked against measurements", "r²SCAN+rVV10": -0.87, "rev-vdW-DF2": -0.75, "RPBE-D3": -0.84, "HSE06-D3": -1.04, "ωB97M-V": -0.91}, {"member": "SiMe4", "note": "0.8 per nm²; C partly bonded to the surface's Hf at 2.94 Å, reaching below the outermost atoms; counted from a metastable form of the clean slab; its class is unchecked against measurements", "r²SCAN+rVV10": -0.67, "rev-vdW-DF2": -0.53, "RPBE-D3": -0.65, "HSE06-D3": -0.83, "ωB97M-V": -0.72}, {"member": "SiMe3Cl", "note": "0.8 per nm²; Cl bonded to the surface's Hf at 2.87 Å, reaching below the outermost atoms; counted from a metastable form of the clean slab; its class is unchecked against measurements", "r²SCAN+rVV10": -0.97, "rev-vdW-DF2": -0.81, "RPBE-D3": -0.87, "HSE06-D3": -1.12, "ωB97M-V": -1.03}, {"member": "SiMe3(NMe2)", "note": "0.8 per nm²; N bonded to the surface's Hf at 2.53 Å, reaching below the outermost atoms; counted from a metastable form of the clean slab; its class is unchecked against measurements", "r²SCAN+rVV10": -1.56, "rev-vdW-DF2": -1.28, "RPBE-D3": -1.43, "HSE06-D3": -1.67, "ωB97M-V": -1.67}, {"member": "SiMe3(NHSiMe3)", "note": "0.8 per nm²; N bonded to the surface's Hf at 2.42 Å, reaching below the outermost atoms; counted from a metastable form of the clean slab; its class is unchecked against measurements", "r²SCAN+rVV10": -1.57, "rev-vdW-DF2": -1.27, "RPBE-D3": -1.32, "HSE06-D3": -1.66, "ωB97M-V": -1.65}], "agreement": {"margin": 0.05, "all methods": {"on_each_member's_sign": {"agree": 5, "disagree": 0}, "on_each_pair's_order": {"agree": 8, "disagree": 0, "too_close_to_tell": 2}}, "rev-vdW-DF2 against r²SCAN+rVV10": {"on_each_member's_sign": {"agree": 5, "disagree": 0}, "on_each_pair's_order": {"agree": 9, "disagree": 0, "too_close_to_tell": 1}, "mean_difference": 0.2, "mean_absolute_difference_as_percent_of_the_mean_size": 17.7, "mean_absolute_difference_in_changes_between_members_as_percent_of_their_mean_size": 20.1}, "RPBE-D3 against r²SCAN+rVV10": {"on_each_member's_sign": {"agree": 5, "disagree": 0}, "on_each_pair's_order": {"agree": 8, "disagree": 0, "too_close_to_tell": 2}, "mean_difference": 0.106, "mean_absolute_difference_as_percent_of_the_mean_size": 9.4, "mean_absolute_difference_in_changes_between_members_as_percent_of_their_mean_size": 22.5}, "HSE06-D3 against r²SCAN+rVV10": {"on_each_member's_sign": {"agree": 5, "disagree": 0}, "on_each_pair's_order": {"agree": 9, "disagree": 0, "too_close_to_tell": 1}, "mean_difference": -0.136, "mean_absolute_difference_as_percent_of_the_mean_size": 12.1, "mean_absolute_difference_in_changes_between_members_as_percent_of_their_mean_size": 8.4}, "ωB97M-V against r²SCAN+rVV10": {"on_each_member's_sign": {"agree": 5, "disagree": 0}, "on_each_pair's_order": {"agree": 9, "disagree": 0, "too_close_to_tell": 1}, "mean_difference": -0.068, "mean_absolute_difference_as_percent_of_the_mean_size": 6.0, "mean_absolute_difference_in_changes_between_members_as_percent_of_their_mean_size": 6.8}}}]}